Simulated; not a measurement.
{"formula": "Ti(AsO4)F", "space_group": "C2/c", "property": "surface energy and band edges", "of": {"face": "(1 1 0)", "terminations": ["O, with Ti at 0.56 Å beneath it as cut", "F, with 2 O at 0.73 Å beneath it as cut"]}, "method": {"name": "r²SCAN on a slab", "program": "dft"}, "notes": ["The cut breaks 2.7 As–O (1.67 Å), 2.7 Ti–F (1.96 Å) and 2.7 Ti–O (1.90 Å) bonds per nm², for the two new faces together.", "The slab's two sides differ, so its energy and stress are their means, and any pair of numbers is in the order of the terminations.", "The slab is bare and stoichiometric. A learned potential (PET-OMat) chose its cut.", "The remaining notes are on the crystal's structure and ground state.", "In a wide-gap oxide of Ti, V, Nb, Ta, Mo or W, the gap in r²SCAN is typically 0 to 15% below the measured edge of absorption, by our tests."], "caution": "Some of these results are doubtful; see the notes after them.", "values": {"mean_surface_energy_J_per_m2": null, "ionisation_energy_eV": null, "electron_affinity_eV": null}, "structure": {"cell": {"a": 7.58, "b": 7.289, "c": 7.474, "beta": 119.65}, "sites": [["Ti", "4c", 0.25, 0.25, 0], ["As", "4e", 0, 0.1342, 0.25], ["O", "8f", 0.1156, 0.2702, 0.1589], ["O", "8f", 0.1716, -0.0007, 0.9412], ["F", "4e", 0, 0.6797, 0.25]], "relaxed_in": "r²SCAN", "starting_structure": "a guess, made by putting other elements into another crystal's structure, and relaxing or resizing it with learned potentials", "slab": {"atoms": 70, "thickness_A": 24.4, "surface_cell": {"a": 5.26, "b": 7.47, "gamma": 69.1}}}, "ground_state": {"method": "r²SCAN", "program": "dft", "energy_above_hull_meV_per_atom": 0, "magnetic_order": "none"}, "notes_on_the_results": {"notes": ["As cut, the slab has an electric field inside, from a polar cut or from charge that passes between its sides, and it wasn't relaxed. Another termination of this face needn't have one. Such a field tilts a slab's levels, and makes its energy depend on its thickness. So its figures are unreliable, and none is given as a value."], "on_the_method": {"known_error": "None applies, since it gives no value."}}, "run_times": {"this_property": ["The learned potential PET-OMat, first guess at the structure, which DFT may not use (14 atoms): 10 s on 4 vCPUs (AMD EPYC).", "The learned potential PET-OMat, screening and relaxations of candidate slabs, 4 runs (at most 128 atoms): from 2.7 min (1 face) to 16 min (13 faces) on 16 vCPUs (AMD EPYC), summing to 28 min.", "r²SCAN relaxation in a fixed cell, 6 runs (cell with vacuum): from 36 s (56 atoms, 8 k-points, 9 steps) to 99 s (126 atoms, 6 k-points, 8 steps) on 16 vCPUs, summing to 6.2 min.", "r²SCAN single point, 11 runs: from 14 s (56 atoms, 6 k-points, cell with vacuum) to 3.9 min (70 atoms, 88 k-points, cell with vacuum) on 16 vCPUs (AMD EPYC), summing to 8.8 min.", "r²SCAN single point, 4 runs (14 atoms): from 10 s to 18 s (both of those: 60 k-points) on 4 vCPUs, summing to 61 s.", "r²SCAN single point with band energies, 3 runs (cell with vacuum): from 61 s (70 atoms, 12 k-points, bands at 29 k-points) to 2.4 min (126 atoms, 6 k-points, bands at 17 k-points) on 16 vCPUs (AMD EPYC), summing to 4.7 min.", "r²SCAN single point with band energies, 2 runs (14 atoms, bands at 1 k-point): 8 s (45 k-points) and 13 s (32 k-points) on 4 vCPUs.", "HSE06 single point with band energies (14 atoms, 32 k-points, bands at 2 k-points): 14 s on 16 vCPUs (AMD EPYC).", "HSE06 single point, 2 runs (cell with vacuum): 72 s (84 atoms, 2 k-points) and 93 s (56 atoms, 6 k-points) on 16 vCPUs (AMD EPYC).", "Together these used 14 vCPU-hours.", "These runs were for 4 cuts of its faces together."]}}